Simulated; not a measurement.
{"formula": "Fr3K2AgSb2", "space_group": "R-3m", "property": "effective masses", "method": {"name": "r²SCAN+rVV10 without spin–orbit coupling or phonons, as the bare bands' conductivity masses, averaged over each edge's carriers at 300 K", "program": "The DFT code and BoltzTraP2 26.3.1", "known_error": "In our tests against HSE06 with spin–orbit coupling, r²SCAN's mean masses were 8% off for the electrons of 12 semiconductors and 13% off for the holes of nine, which were mostly too light."}, "notes": ["A carrier's mass is the harmonic mean over directions.", "The distance to the next band is the least at one k-point, among the states within 0.1 eV of the edge.", "Spin–orbit coupling on its heavy atoms can change the masses markedly.", "Coordinates of k are in the reciprocal axes of the conventional cell.", "The remaining notes are on the crystal's structure and ground state.", "Nearly all the compounds of Fr from which the hull is built are copies of like elements' compounds, so a missing competing phase is likelier than usual.", "The gap in r²SCAN+rVV10 is typically 20 to 30% too narrow, by our tests.", "With spin–orbit coupling a gap in r²SCAN+rVV10 is usually too narrow, so it needn't be nearer the real one than the gap without."], "caution": "Some of these results are doubtful; see the notes after them.", "structure": {"cell": {"a": 6.275, "c": 29.444}, "sites": [["Fr", "3a", 0, 0, 0], ["Fr", "6c", 0, 0, 0.1374], ["K", "6c", 0, 0, 0.2852], ["Ag", "3b", 0, 0, 0.5], ["Sb", "6c", 0, 0, 0.4084]], "relaxed_in": "r²SCAN+rVV10", "starting_structure": "a guess, made by putting other elements into another crystal's structure, with its cell estimated from like compounds, by learned potentials and a fit to DFT's volumes"}, "values": {"electron_mass_mₑ": 0.18, "electron_masses_by_direction_mₑ": {"in the ab plane": 0.18, "along c": 0.16}, "electron_density_of_states_mass_mₑ": 0.17, "effective_density_of_conduction_states_at_300_K_per_cm3": 1.8e+18, "conduction_bottom_at": "Γ", "distance_to_the_next_conduction_band_eV": 0.9, "hole_mass_mₑ": 1.5, "hole_masses_by_direction_mₑ": {"in the ab plane": 1.8, "along c": 1.1}, "hole_density_of_states_mass_mₑ": 6.8, "effective_density_of_valence_states_at_300_K_per_cm3": 4.5e+20, "valence_top_at": "near k = (0.27, 0, 1.04)", "distance_to_the_next_valence_band_eV": 0.0}, "ground_state": {"method": "r²SCAN+rVV10", "program": "dft", "energy_above_hull_meV_per_atom": 0, "magnetic_order": "none"}, "notes_on_the_results": {"notes": ["HSE06 puts the valence top at zone-boundary point k = (0, 0, 1.5), so the holes' masses may differ from these."]}, "run_times": {"this_property": ["r²SCAN+rVV10 single point with band energies, 2 runs (8 atoms, 32 k-points): 32 s (bands at 1 k-point) and 36 s (bands at 28 k-points) on 4 vCPUs (Intel Xeon).", "r²SCAN+rVV10 single point with band energies, 5 runs (8 atoms, 32 k-points): from 16 s (bands at 74 k-points) to 52 s (bands at 255 k-points) on 16 vCPUs, summing to 2.5 min.", "BoltzTraP2, band interpolation and Boltzmann transport (8 atoms, 6 bands, 497 irreducible k-points): 18 s on 4 vCPUs (AMD EPYC).", "Together these used 46 vCPU-minutes."]}}